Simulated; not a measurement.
{"material": "P2₁3 CoSi(110) on P2₁/m PbTi₃O₇(100)", "family": "metals on semiconductors and insulators", "design": {"substrate": "PbTi3O7", "film": "CoSi", "fit": 1}, "method": "One abrupt interface between two stoichiometric slabs in vacuum, at 0 K, with the film strained to the substrate. Indices are on the axes of each space group's standard setting. Each crystal was relaxed beforehand in r²SCAN+rVV10 in VASP. The learned potential PET-MAD ranked its faces and endings, and with D3 chose the arrangement, and but for magnetic metals and some other magnets set the film's thinning and inner displacements and each slab's far face, which DFT holds as they are. r²SCAN+rVV10 in our DFT code (PAW, 480 eV, dipole correction) relaxed up to 6 Å on each side of the interface, and the same atoms of each slab alone, for up to three pairs of endings. The values are those of the pair with the highest work of separation less the cost of its two cuts, which is the potential's less what the bare slabs gain in DFT. Band edges are those of the unstrained bulk crystals in HSE06, plus any spin–orbit shift from r²SCAN in VASP, lined up by the atoms' potentials in each slab's middle, and followed to the interface along any field there.", "check_against_measurements": {"summary": "The barriers were compared with published measurements on 249 pairs, whatever face was measured and with a pair's two barriers related by its measured gap, and were 0.45 eV off for electrons and 0.53 for holes (root mean square), with the largest misses on wide gaps. Their differences between two substrates under one metal beat predicting none, though for electrons only narrowly without the gaps of over 5 eV, but those between two metals on one substrate didn't: they were 0.44 eV off against 0.38, though 70% of those measured at 0.2 eV or more had the right sign. The works were compared with those of 62 pairs, mostly from liquid drops on ceramics or glass and then raised by 28% (the median by which the solid metals' calculated surface energies exceed their liquids' measured surface tensions), and were 0.76 J/m² too high on average, most of all on nitrides, SiC and diamond, and their differences were worse than predicting none (1.04 against 0.54 J/m²). The dipole is unchecked. Where two metals' barriers were calculated to differ by 0.65 eV or more, the measured difference was typically a third of that, so a ranking of metals is the calculation's, and may not hold in real contacts. The 25 electron barriers that were calculated at 0.6 eV or less, with 1.5 eV or more for holes, were 0.5 eV too low on average. About a fifth of the library was added after this comparison: most of its magnets, ordered alloys and semimetals, every crystal of over 24 atoms, and those with Pr, Nd or a noble gas. Eleven electron barriers with those metals, seven of them Cr's, were then 0.77 eV off, or 0.43 without Cr on BN, which was 2.2 eV too low. Three more were stopped unfinished.", "properties": {"electron barrier": {"bar": "missed, with an error in a change of substrate of 0.63 eV, against a bar of 0.40 and 1.31 for predicting no change", "least_change_taken_as_resolved": "0.65 eV"}, "hole barrier": {"bar": "missed, with an error in a change of substrate of 0.80 eV, against a bar of 0.40 and 1.71 for predicting no change", "least_change_taken_as_resolved": "0.8 eV"}}, "failed": {"a barrier's change between two metals on one substrate": "an error of 0.44 eV, against a bar of 0.40 and 0.38 for predicting no change", "work of separation": "an error in a change of 1.04 J/m², against a bar of 0.45 and 0.54 for predicting no change"}}, "known_limit": "Against measurements of liquid metals on crystals with a gap, this method's works of separation did worse than predicting no change. They are those of ideal, clean faces, and can be many times the measured ones, above all on diamond, SiC and nitrides.", "warnings": ["Nothing tests how far the two crystals would react in time, or whether this interface could be grown. Other faces, endings or oxygen contents can give very different values."], "caution": "Some of these results are doubtful; see the notes after them.", "substrate": {"formula": "PbTi3O7", "space_group": "P2_1/m", "lattice_lengths_A": [6.585, 3.808, 10.722], "face": "(100)", "cells_in_the_ending": 1, "outer_planes_before_relaxing": "PbO, O at 1.0 Å, TiO₂ at 1.6 Å, Ti at 2.0 Å (the cut goes through a plane of Pb₂O, and leaves it partly filled, with PbO)", "on_the_relaxed_bare_face": "each element's outermost atom lies at a depth of 0.0 Å for Pb, 0.3 Å for O and 1.8 Å for Ti", "hse06_gap_eV": 3.29, "r2scan_rvv10_gap_without_spin_orbit_coupling_eV": 2.32, "spin_orbit_coupling_included": true, "bare_ionisation_energy_eV": 5.72, "bare_electron_affinity_eV": 2.44}, "film": {"formula": "CoSi", "space_group": "P2_13", "lattice_lengths_A": [4.376, 4.376, 4.376], "face": "(110)", "cells_in_the_ending": 1, "outer_planes_before_relaxing": "Si, CoSi at 0.6 Å, Co₂ at 1.4 Å, CoSi at 2.1 Å", "on_the_relaxed_bare_face": "each element's outermost atom lies at a depth of 0.0 Å for Si and 0.6 Å for Co", "note": "The lattice lengths are the unstrained crystal's, and the bare levels the strained film's.", "bare_work_function_eV": 5.11}, "fit": "3 cells of CoSi(110) on 2 of PbTi₃O₇(100), with [1-11] along [010], in 81.7 Å² and 228 atoms; the film is strained by +0.5% and +0.0% in the plane and +0.0% along its normal", "values": {"electron_barrier_eV": 0.97, "hole_barrier_eV": 2.32, "work_of_separation_J_per_m2": 0.83, "shortest_distance_across_A": 1.67, "interface_dipole_eV": 1.71}, "standard_errors": {}, "definitions": {"electron_barrier_eV": "The substrate's conduction edge less the Fermi level.", "hole_barrier_eV": "The Fermi level less the substrate's valence edge.", "work_of_separation_J_per_m2": "The energy to part the interface into two relaxed slabs, with the film still strained.", "shortest_distance_across_A": "The shortest distance between an atom of the substrate and one of the film.", "interface_dipole_eV": "How far joining raises the film's levels against the substrate's, from where a common vacuum level puts them."}, "search": ["the learned potential PET-MAD, with D3's dispersion, relaxed 32 placings, and has a work of separation of 0.92 J/m² for this one", "PbTi₃O₇ ends, before relaxing and in one cell of its face, in PbO, O at 1.0 Å, TiO₂ at 1.6 Å, Ti at 2.0 Å (the cut goes through a plane of Pb₂O, and leaves it partly filled, with PbO)", "CoSi ends, before relaxing and in one cell of its face, in Si, CoSi at 0.6 Å, Co₂ at 1.4 Å, CoSi at 2.1 Å", "CoSi is chiral, and the search may have laid it in either hand"], "other_endings": [], "bonding": "shortest distance across 1.67 Å (Si–O, the film's atom first); contacts within 1.17 times their covalent radii and 0.7 Å of both atoms' shortest: Si–O 2.4 per nm² at 1.67–1.70 Å, Co–Pb 2.4 per nm² at 2.67–3.07 Å, Si–Pb 1.2 per nm² at 2.86 Å, Si–Ti 1.2 per nm² at 2.87 Å", "structure": {"cell_A": [[7.616, 0.0, 0.0], [0.0, 10.722, 0.0], [0.0, 0.0, 46.08]], "symbols": "Pb O O O Ti O Ti O O Ti O O Ti O O Ti O Ti O O O Pb Pb O O O Ti O Ti O O Ti O O Ti O O Ti O Ti O O O Pb Pb O O O Ti O Ti O O Ti O O Ti O O Ti O Ti O O O Pb Pb O O O Ti O Ti O O Ti O O Ti O O Ti O Ti O O O Pb Pb O O O Ti O Ti O O Ti O O Ti O O Ti O Ti O O O Pb Pb O O O Ti O Ti O O Ti O O Ti O O Ti O Ti O O O Pb Si Co Si Co Co Co Si Si Si Co Si Co Co Co Si Si Si Co Si Co Co Co Si Si Si Co Si Co Co Co Si Si Si Co Si Co Co Co Si Si Si Co Si Co Co Co Si Si Si Co Si Co Co Co Si Si Si Co Si Co Co Co Si Si Si Co Si Co Co Co Si Si Si Co Si Co Co Co Si Si Si Co Si Co Co Co Si Si Si Co Si Co Co Co Si Si", "substrate_atoms": 132, "positions_from_the_learned_potential_A": [[2.68, 4.62, 6.76], [1.06, 6.36, 7.11], [0.9, 3.63, 7.77], [2.85, 0.63, 8.33], [2.87, 9.65, 8.57], [0.97, 9.14, 8.2], [0.98, 7.16, 8.66], [2.88, 7.55, 9.02], [0.95, 5.49, 9.65], [0.92, 3.53, 9.59], [2.83, 3.2, 9.73], [0.94, 1.58, 10.09], [2.84, 1.29, 10.23], [2.86, 9.93, 10.41], [0.96, 7.81, 10.96], [2.87, 8.14, 11.27], [2.86, 6.2, 11.61], [0.96, 5.78, 11.59], [0.94, 3.97, 11.62], [2.85, 1.45, 12.09], [2.86, 8.66, 12.95], [0.95, 0.26, 13.19], [2.86, 3.49, 13.28], [0.95, 5.81, 13.52], [0.95, 2.31, 14.32], [2.86, 10.49, 14.86], [2.86, 8.67, 14.89], [0.95, 8.26, 14.91], [0.95, 6.25, 15.24], [2.86, 6.67, 15.56], [0.95, 4.53, 16.06], [0.95, 2.54, 16.16], [2.86, 2.22, 16.32], [0.95, 0.59, 16.67], [2.86, 0.27, 16.83], [2.86, 9.01, 16.93], [0.95, 6.86, 17.43], [2.86, 7.28, 17.75], [2.86, 5.27, 18.08], [0.95, 4.86, 18.1], [0.95, 3.04, 18.13], [2.86, 0.5, 18.67], [2.86, 7.72, 19.47], [0.95, 10.04, 19.71], [2.86, 2.55, 19.8], [0.95, 4.88, 20.04], [0.96, 1.36, 20.87], [2.83, 9.52, 21.36], [2.86, 7.73, 21.39], [0.95, 7.3, 21.41], [0.96, 5.37, 21.72], [2.86, 5.72, 22.11], [0.97, 3.6, 22.59], [0.97, 1.57, 22.71], [2.86, 1.3, 22.82], [0.95, 10.38, 23.2], [2.9, 10.11, 23.31], [2.86, 8.02, 23.42], [0.97, 5.96, 23.96], [2.86, 6.34, 24.28], [2.84, 4.39, 24.77], [0.96, 3.84, 24.47], [0.97, 2.14, 24.66], [3.01, 10.12, 25.07], [2.74, 6.93, 26.12], [0.91, 9.14, 25.59], [6.48, 4.62, 6.76], [4.87, 6.36, 7.11], [4.71, 3.63, 7.77], [6.66, 0.63, 8.33], [6.68, 9.65, 8.57], [4.77, 9.14, 8.2], [4.79, 7.16, 8.66], [6.69, 7.55, 9.02], [4.76, 5.49, 9.65], [4.73, 3.53, 9.59], [6.64, 3.2, 9.73], [4.74, 1.58, 10.09], [6.65, 1.29, 10.23], [6.67, 9.93, 10.41], [4.77, 7.81, 10.96], [6.67, 8.14, 11.27], [6.67, 6.2, 11.61], [4.77, 5.78, 11.59], [4.75, 3.97, 11.62], [6.65, 1.45, 12.09], [6.66, 8.66, 12.95], [4.76, 0.26, 13.19], [6.66, 3.49, 13.28], [4.76, 5.81, 13.52], [4.76, 2.31, 14.32], [6.66, 10.49, 14.86], [6.66, 8.67, 14.89], [4.76, 8.26, 14.91], [4.76, 6.25, 15.24], [6.66, 6.67, 15.56], [4.76, 4.53, 16.06], [4.76, 2.54, 16.16], [6.66, 2.22, 16.32], [4.76, 0.59, 16.67], [6.66, 0.27, 16.83], [6.66, 9.01, 16.93], [4.76, 6.86, 17.43], [6.66, 7.28, 17.75], [6.66, 5.27, 18.08], [4.76, 4.86, 18.1], [4.76, 3.04, 18.13], [6.66, 0.5, 18.67], [6.66, 7.72, 19.47], [4.76, 10.04, 19.71], [6.66, 2.55, 19.8], [4.76, 4.88, 20.04], [4.76, 1.41, 20.84], [6.69, 9.53, 21.35], [6.66, 7.73, 21.39], [4.76, 7.32, 21.41], [4.76, 5.35, 21.72], [6.66, 5.73, 22.1], [4.75, 3.63, 22.61], [4.76, 1.63, 22.68], [6.66, 1.31, 22.81], [4.77, 10.38, 23.03], [6.63, 10.13, 23.28], [6.64, 8.05, 23.42], [4.74, 5.97, 24.03], [6.69, 6.31, 24.23], [6.68, 4.34, 24.67], [4.76, 3.84, 24.57], [4.74, 2.14, 24.63], [6.52, 10.23, 25.08], [6.72, 6.69, 26.03], [4.86, 8.8, 25.75], [4.7, 1.22, 39.32], [0.47, 6.25, 38.74], [7.28, 4.15, 38.76], [0.51, 2.11, 38.11], [5.54, 2.91, 37.93], [1.55, 4.36, 37.18], [6.41, 0.8, 37.43], [7.33, 5.81, 36.68], [7.3, 3.11, 36.31], [5.54, 4.48, 35.72], [4.79, 2.35, 35.74], [5.55, 0.27, 35.07], [0.47, 4.73, 34.82], [6.62, 2.57, 34.18], [1.29, 2.57, 34.2], [4.78, 4.02, 33.62], [4.79, 1.34, 33.24], [0.47, 6.27, 32.66], [7.32, 4.13, 32.65], [0.47, 2.06, 32.03], [5.54, 2.95, 31.79], [1.55, 4.37, 31.13], [6.36, 0.79, 31.12], [7.32, 5.82, 30.51], [7.33, 3.15, 30.16], [5.54, 4.45, 29.66], [4.75, 2.32, 29.42], [5.58, 0.28, 28.93], [0.38, 4.76, 28.69], [6.66, 2.56, 28.12], [1.29, 2.65, 28.05], [4.96, 4.07, 27.52], [7.24, 8.37, 39.32], [3.01, 2.68, 38.74], [2.2, 0.57, 38.76], [3.05, 9.26, 38.11], [0.46, 10.06, 37.93], [4.09, 0.78, 37.18], [1.33, 7.94, 37.43], [2.25, 2.24, 36.68], [2.22, 10.26, 36.31], [0.46, 0.91, 35.72], [7.33, 9.5, 35.74], [0.47, 7.42, 35.07], [3.01, 1.16, 34.82], [1.55, 9.72, 34.18], [3.83, 9.72, 34.2], [7.32, 0.45, 33.62], [7.32, 8.49, 33.24], [3.01, 2.7, 32.66], [2.24, 0.56, 32.65], [3.01, 9.19, 32.02], [0.46, 10.1, 31.79], [4.09, 0.79, 31.13], [1.29, 7.92, 31.11], [2.26, 2.27, 30.54], [2.23, 10.29, 30.21], [0.46, 0.92, 29.68], [7.27, 9.47, 29.45], [0.48, 7.41, 28.92], [2.92, 1.17, 28.75], [1.52, 9.69, 28.14], [3.78, 9.81, 28.21], [7.44, 0.51, 27.57], [2.16, 4.79, 39.32], [5.55, 9.83, 38.74], [4.74, 7.72, 38.76], [5.59, 5.68, 38.11], [3.0, 6.49, 37.93], [6.63, 7.93, 37.18], [3.87, 4.37, 37.43], [4.79, 9.38, 36.68], [4.76, 6.69, 36.31], [3.0, 8.06, 35.72], [2.25, 5.93, 35.74], [3.01, 3.84, 35.07], [5.55, 8.3, 34.82], [4.09, 6.14, 34.18], [6.37, 6.14, 34.2], [2.24, 7.59, 33.62], [2.25, 4.91, 33.24], [5.55, 9.84, 32.66], [4.78, 7.7, 32.65], [5.55, 5.62, 32.02], [3.01, 6.52, 31.77], [6.63, 7.93, 31.12], [3.83, 4.34, 31.1], [4.8, 9.39, 30.55], [4.81, 6.7, 30.17], [3.01, 8.05, 29.64], [2.22, 5.87, 29.45], [3.05, 3.85, 28.91], [5.46, 8.32, 28.71], [4.2, 6.12, 28.15], [6.49, 6.36, 27.67], [2.25, 7.53, 27.59]], "relaxed_positions_A": [[2.68, 4.62, 6.76], [1.06, 6.36, 7.11], [0.9, 3.63, 7.77], [2.85, 0.63, 8.33], [2.87, 9.65, 8.57], [0.97, 9.14, 8.2], [0.98, 7.16, 8.66], [2.88, 7.55, 9.02], [0.95, 5.49, 9.65], [0.92, 3.53, 9.59], [2.83, 3.2, 9.73], [0.94, 1.58, 10.09], [2.84, 1.29, 10.23], [2.86, 9.93, 10.41], [0.96, 7.81, 10.96], [2.87, 8.14, 11.27], [2.86, 6.2, 11.61], [0.96, 5.78, 11.59], [0.94, 3.97, 11.62], [2.85, 1.45, 12.09], [2.86, 8.66, 12.95], [0.95, 0.26, 13.19], [2.86, 3.49, 13.28], [0.95, 5.81, 13.52], [0.95, 2.31, 14.32], [2.86, 10.49, 14.86], [2.86, 8.67, 14.89], [0.95, 8.26, 14.91], [0.95, 6.25, 15.24], [2.86, 6.67, 15.56], [0.95, 4.53, 16.06], [0.95, 2.54, 16.16], [2.86, 2.22, 16.32], [0.95, 0.59, 16.67], [2.86, 0.27, 16.83], [2.86, 9.01, 16.93], [0.95, 6.86, 17.43], [2.86, 7.28, 17.75], [2.86, 5.27, 18.08], [0.95, 4.86, 18.1], [0.95, 3.04, 18.13], [2.86, 0.5, 18.67], [2.86, 7.72, 19.47], [0.95, 10.04, 19.71], [2.86, 2.55, 19.8], [0.95, 4.88, 20.04], [0.95, 1.37, 20.84], [2.82, 9.52, 21.34], [2.86, 7.73, 21.41], [0.95, 7.3, 21.41], [0.95, 5.36, 21.73], [2.85, 5.71, 22.12], [0.97, 3.59, 22.58], [0.96, 1.56, 22.69], [2.86, 1.3, 22.78], [0.95, 10.39, 23.19], [2.89, 10.1, 23.3], [2.87, 8.01, 23.41], [0.95, 5.94, 23.93], [2.82, 6.32, 24.29], [2.82, 4.38, 24.77], [0.95, 3.82, 24.46], [0.96, 2.12, 24.63], [2.98, 10.11, 25.06], [2.68, 6.96, 26.08], [0.91, 9.13, 25.63], [6.48, 4.62, 6.76], [4.87, 6.36, 7.11], [4.71, 3.63, 7.77], [6.66, 0.63, 8.33], [6.68, 9.65, 8.57], [4.77, 9.14, 8.2], [4.79, 7.16, 8.66], [6.69, 7.55, 9.02], [4.76, 5.49, 9.65], [4.73, 3.53, 9.59], [6.64, 3.2, 9.73], [4.74, 1.58, 10.09], [6.65, 1.29, 10.23], [6.67, 9.93, 10.41], [4.77, 7.81, 10.96], [6.67, 8.14, 11.27], [6.67, 6.2, 11.61], [4.77, 5.78, 11.59], [4.75, 3.97, 11.62], [6.65, 1.45, 12.09], [6.66, 8.66, 12.95], [4.76, 0.26, 13.19], [6.66, 3.49, 13.28], [4.76, 5.81, 13.52], [4.76, 2.31, 14.32], [6.66, 10.49, 14.86], [6.66, 8.67, 14.89], [4.76, 8.26, 14.91], [4.76, 6.25, 15.24], [6.66, 6.67, 15.56], [4.76, 4.53, 16.06], [4.76, 2.54, 16.16], [6.66, 2.22, 16.32], [4.76, 0.59, 16.67], [6.66, 0.27, 16.83], [6.66, 9.01, 16.93], [4.76, 6.86, 17.43], [6.66, 7.28, 17.75], [6.66, 5.27, 18.08], [4.76, 4.86, 18.1], [4.76, 3.04, 18.13], [6.66, 0.5, 18.67], [6.66, 7.72, 19.47], [4.76, 10.04, 19.71], [6.66, 2.55, 19.8], [4.76, 4.88, 20.04], [4.76, 1.41, 20.82], [6.69, 9.53, 21.35], [6.65, 7.73, 21.42], [4.76, 7.3, 21.42], [4.75, 5.32, 21.75], [6.65, 5.7, 22.1], [4.74, 3.62, 22.6], [4.75, 1.63, 22.68], [6.66, 1.31, 22.79], [4.76, 10.39, 23.03], [6.62, 10.13, 23.28], [6.64, 8.03, 23.41], [4.74, 5.94, 24.02], [6.65, 6.28, 24.24], [6.68, 4.33, 24.66], [4.75, 3.82, 24.63], [4.73, 2.12, 24.62], [6.51, 10.22, 25.08], [6.71, 6.67, 26.03], [4.84, 8.8, 25.76], [4.73, 1.22, 39.36], [0.5, 6.26, 38.79], [7.3, 4.15, 38.8], [0.54, 2.11, 38.15], [5.56, 2.92, 37.98], [1.58, 4.36, 37.23], [6.43, 0.8, 37.48], [7.35, 5.81, 36.72], [7.32, 3.11, 36.36], [5.56, 4.49, 35.76], [4.82, 2.35, 35.78], [5.57, 0.27, 35.11], [0.49, 4.73, 34.87], [6.65, 2.57, 34.23], [1.32, 2.57, 34.24], [4.81, 4.02, 33.67], [4.81, 1.34, 33.28], [0.5, 6.28, 32.69], [7.34, 4.14, 32.68], [0.5, 2.05, 32.05], [5.57, 2.96, 31.8], [1.56, 4.36, 31.15], [6.39, 0.79, 31.15], [7.36, 5.83, 30.55], [7.36, 3.15, 30.18], [5.58, 4.45, 29.64], [4.78, 2.33, 29.46], [5.61, 0.31, 28.94], [0.4, 4.78, 28.7], [6.68, 2.61, 28.12], [1.32, 2.67, 28.08], [4.92, 4.07, 27.48], [7.27, 8.37, 39.36], [3.04, 2.68, 38.79], [2.22, 0.57, 38.8], [3.08, 9.26, 38.15], [0.49, 10.06, 37.98], [4.12, 0.79, 37.23], [1.36, 7.95, 37.48], [2.27, 2.24, 36.72], [2.24, 10.26, 36.36], [0.49, 0.91, 35.76], [7.36, 9.5, 35.78], [0.49, 7.42, 35.11], [3.03, 1.16, 34.87], [1.57, 9.72, 34.23], [3.86, 9.72, 34.24], [7.35, 0.45, 33.67], [7.35, 8.49, 33.28], [3.04, 2.72, 32.69], [2.27, 0.56, 32.69], [3.05, 9.19, 32.06], [0.49, 10.1, 31.81], [4.11, 0.8, 31.15], [1.31, 7.94, 31.15], [2.29, 2.26, 30.58], [2.27, 10.3, 30.24], [0.51, 0.91, 29.7], [7.3, 9.46, 29.49], [0.5, 7.41, 28.94], [2.94, 1.18, 28.77], [1.56, 9.71, 28.15], [3.82, 9.84, 28.21], [7.47, 0.54, 27.57], [2.19, 4.8, 39.36], [5.57, 9.83, 38.79], [4.76, 7.72, 38.8], [5.61, 5.68, 38.15], [3.02, 6.49, 37.98], [6.66, 7.93, 37.23], [3.9, 4.37, 37.48], [4.81, 9.39, 36.72], [4.78, 6.69, 36.36], [3.03, 8.06, 35.76], [2.28, 5.93, 35.78], [3.03, 3.84, 35.11], [5.57, 8.31, 34.87], [4.11, 6.14, 34.23], [6.4, 6.14, 34.24], [2.27, 7.6, 33.67], [2.27, 4.92, 33.28], [5.58, 9.86, 32.7], [4.8, 7.7, 32.68], [5.57, 5.62, 32.04], [3.03, 6.52, 31.79], [6.65, 7.94, 31.15], [3.86, 4.36, 31.13], [4.84, 9.41, 30.58], [4.83, 6.71, 30.2], [3.03, 8.07, 29.64], [2.25, 5.87, 29.51], [3.08, 3.87, 28.93], [5.47, 8.32, 28.72], [4.23, 6.14, 28.19], [6.52, 6.36, 27.69], [2.27, 7.5, 27.61]], "largest_force_eV_per_A": 0.031}, "notes_on_the_results": {"warnings": ["PbTi₃O₇'s bare levels, and so the dipole, are those of its partly filled plane, and may be far from a real surface's. So may the line-up, where the crystals hardly bond."]}, "run_times": ["structure search with the learned potential PET-MAD and D3 (228 atoms): 679 s on 16 vCPUs (AMD EPYC).", "r²SCAN+rVV10 potentials and edges of a bulk crystal in our DFT code (22 atoms): 18 s on 16 vCPUs (AMD EPYC).", "HSE06 band edges of a bulk crystal in our DFT code (22 atoms): 10 s on 60 vCPUs (AMD EPYC).", "r²SCAN+rVV10 relaxation of a slab in our DFT code, 3 runs (96 to 228 atoms): 151 to 1,247 s each on 16 vCPUs (Intel Xeon).", "r²SCAN+rVV10 single point of a slab in our DFT code (228 atoms): 368 s on 60 vCPUs (Intel Xeon).", "r²SCAN+rVV10 single point of a slab in our DFT code, 2 runs (96 to 132 atoms): 128 to 309 s each on 16 vCPUs (Intel Xeon)."]}